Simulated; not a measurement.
{"series": "Local modes of an interstitial atom in fluorite CaF₂", "what_changes": "the atom, with its charge", "about": "These values are gathered from the members' own records, and the series may have further members that aren't given here. A pair of members is compared in the methods that have both. The methods disagree on it if two put it in opposite orders, each by more than any stated margin, and it's otherwise too close to tell if one is within that margin. Signs are counted likewise. A percentage is null where the mean size is within the margin. Agreement between methods doesn't show that they're right.", "quantities": [{"quantity": "the harmonic wavenumber of the highest local vibrational mode of the defect's light atoms and their neighbours, in cm⁻¹", "methods_and_checks": ["Plane-wave PAW DFT in VASP, by finite displacements, in cells of 64 to 224 sites. Each method relaxes the defect itself, on one fixed lattice. A mode counts as local only outside the host's phonon bands, so a defect with none may still vibrate faster than one whose mode lies in a gap between them. Another method's value is for the mode that is highest in r²SCAN, though it may not be that method's own highest. It's r²SCAN's value times their ratio, which may be from a smaller cell or fewer k-points. A small v is a vacancy. For modes of H, r²SCAN passed a check against 43 measured lines, mostly stretches, in Si, Ge, III–V and II–VI compounds and oxides. Taking the anharmonic fundamental where one is given, it was 3.3% off on average and 12% at worst, and its changes between defects in one host were 15% off, with the right sign in all 61 that were over 3%. Ten of those stretches have only a harmonic value, which was 5% too high on average. With the same anharmonic shifts, HSE06 was about 4% off (mostly too high), PBEsol 6% (mostly too low) and RPBE 3%."], "members": [{"member": "H_i(+1)", "note": "In r²SCAN it lies 283% above the host's phonon bands. The light atom with the largest share is H (96%), which is nearest to F at 1.13 Å and F at 1.13 Å.", "r²SCAN": 1683.0, "HSE06": 1697.0, "PBEsol": 1823.0, "RPBE": 1717.0}, {"member": "H_i(-1)", "note": "In r²SCAN it lies 118% above the host's phonon bands. The light atom with the largest share is H (95%), which is nearest to F at 2.49 Å and F at 2.49 Å.", "r²SCAN": 959.0, "HSE06": 961.0, "PBEsol": 906.0, "RPBE": 934.0}], "agreement": {"margin": 10.0, "all methods": {"on_each_member's_sign": {"agree": 2, "disagree": 0}, "on_each_pair's_order": {"agree": 1, "disagree": 0}}, "HSE06 against r²SCAN": {"on_each_member's_sign": {"agree": 2, "disagree": 0}, "on_each_pair's_order": {"agree": 1, "disagree": 0}, "mean_difference": 8.0, "mean_absolute_difference_as_percent_of_the_mean_size": 0.6, "mean_absolute_difference_in_changes_between_members_as_percent_of_their_mean_size": 1.7}, "PBEsol against r²SCAN": {"on_each_member's_sign": {"agree": 2, "disagree": 0}, "on_each_pair's_order": {"agree": 1, "disagree": 0}, "mean_difference": 43.5, "mean_absolute_difference_as_percent_of_the_mean_size": 7.3, "mean_absolute_difference_in_changes_between_members_as_percent_of_their_mean_size": 26.7}, "RPBE against r²SCAN": {"on_each_member's_sign": {"agree": 2, "disagree": 0}, "on_each_pair's_order": {"agree": 1, "disagree": 0}, "mean_difference": 4.5, "mean_absolute_difference_as_percent_of_the_mean_size": 2.2, "mean_absolute_difference_in_changes_between_members_as_percent_of_their_mean_size": 8.1}}}]}